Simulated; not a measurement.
{"formula": "Ga2GeO4F2", "space_group": "Pnma", "property": "orbital make-up of the electronic states", "method": {"name": "r²SCAN, with Löwdin's projections of the states", "program": "our DFT code", "known_error": "In our tests on 61 crystals, our DFT code and VASP agreed within 0.05 eV on a centre and 1 point on a share nine times in ten, but another choice of orbitals often changes a share by 10 to 60% of itself, and typically moves a centre by 0.1 eV, or by 0.3 for an early metal's d and 0.7 for a metal's p."}, "notes": ["Our DFT code projects the states on free atoms' orbitals, made orthogonal by Löwdin's method, and our own script averages over energy, so counts and shares are approximate.", "A shell's centre is the mean energy of the middle 80% of its filled states, over all its element's atoms, and its marks are the means around their 10% and 90% points. Its count includes its share of the bonds, so a formally empty shell has one too.", "What a shell has below the lowest energy that is counted, as in the 2s bands of N, O and F, is left out, so its count can be short.", "Energies are from the valence-band top, and states are counted down to −12 eV, or −17 for Ga 4s and Ge 4s. A shell may have gaps between its marks, so its centre is a mean and needn't be a level. Weight in a distant band can pull a mark far out, and the centre too.", "The shares of the highest filled and the lowest empty state are means over any states that are degenerate with them. Those within 0.3 eV can differ, since a flatter band nearby can outweigh that state.", "The rest of the states lies in shells that aren't named, such as most elements' outer s, or in no orbital, as between the atoms.", "The remaining notes are on the crystal's structure and ground state.", "The gap in r²SCAN is typically 20 to 30% too narrow, by our tests."], "values": {"filled_shells": {"Ga 4s": {"electrons_per_atom": 0.5, "centre_eV": -6.0, "lower_mark_eV": -7.6, "upper_mark_eV": -3.2}, "Ga 4p": {"electrons_per_atom": 0.7, "centre_eV": -3.88, "lower_mark_eV": -5.9, "upper_mark_eV": -1.7}, "Ge 4s": {"electrons_per_atom": 0.6, "centre_eV": -7.12, "lower_mark_eV": -9.1, "upper_mark_eV": -4.6}, "Ge 4p": {"electrons_per_atom": 0.9, "centre_eV": -3.83, "lower_mark_eV": -5.9, "upper_mark_eV": -1.9}, "O 2p": {"electrons_per_atom": 5.0, "centre_eV": -2.24, "lower_mark_eV": -5.8, "upper_mark_eV": -0.5}, "F 2p": {"electrons_per_atom": 5.5, "centre_eV": -3.12, "lower_mark_eV": -5.6, "upper_mark_eV": -1.4}}, "shares_within_0.3_eV_of_the_valence_band_top_percent": {"O 2p": 95, "F 2p": 3, "the rest": 1}, "shares_within_0.3_eV_of_the_conduction_band_bottom_percent": {"Ga 4s": 36, "Ge 4s": 25, "O 2p": 7, "Ga 4p": 2, "F 2p": 2, "Ge 4p": 1, "the rest": 28}, "shares_of_the_highest_filled_state_percent": {"O 2p": 95, "F 2p": 3, "the rest": 1}, "shares_of_the_lowest_empty_state_percent": {"Ga 4s": 40, "Ge 4s": 26, "O 2p": 4, "F 2p": 1, "the rest": 28}}, "structure": {"cell": {"a": 9.227, "b": 8.778, "c": 4.855}, "sites": [["Ga", "8d", 0.1292, 0.0833, 0.0976], ["Ge", "4c", 0.4383, 0.25, 0.898], ["O", "4c", 0.0289, 0.25, 0.2835], ["O", "4c", 0.2493, 0.25, 0.9553], ["O", "8d", 0.0084, 0.5866, 0.2131], ["F", "8d", 0.25, 0.5611, 0.9136]], "relaxed_in": "r²SCAN", "starting_structure": "a guess, made by putting other elements into another crystal's structure, and relaxing or resizing it with learned potentials"}, "ground_state": {"method": "r²SCAN", "program": "our DFT code", "energy_above_hull_meV_per_atom": 0, "magnetic_order": "none"}, "run_times": {"this_property": ["Our DFT code, r²SCAN single point with density of states (36 atoms, 45 k-points, 504-point k-mesh for the density of states): 59 s on 16 vCPUs (AMD EPYC)."]}}